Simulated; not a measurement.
{"property": "ideal tensile strength", "host": "GaS", "host_structure": "β-GaS-type", "load": "tension along [2 -1 -1 0]", "series": ["Ideal strengths of β-GaS-type GaS", "The ideal strength of β-GaS-type crystals in tension along [2 -1 -1 0]"], "definition": "The crystal is stretched along [2 -1 -1 0], which is z, with its atoms and the other five stresses relaxed. The x axis is along [0 0 0 1]. The ideal strength is the first peak of the true stress against the engineering strain, along a path that keeps the cell's periodicity and the symmetry that the load leaves. It is an upper bound for a crystal with no defects, and real ones usually fail far below it.", "method": "r²SCAN+rVV10, rev-vdW-DF2 and optB88-vdW each relaxed the crystal and followed its own path, in VASP 6.6.1 (a patched build), in a cell of 8 atoms with 768 k-points and Gaussian smearing of 0.1 eV. All values are from plane waves to 600 eV and the PAW datasets Ga_h and S_h. Stresses were corrected for the basis's Pulay stress. An optimiser of ours relaxed whatever the load's symmetry leaves free, until what was left should change the stress by about 1% or 0.02 GPa, though a point, even the peak, can be some 6% high where the crystal is about to give way. The highest point was then nudged, within that symmetry, and relaxed again more tightly. A fall of under 2% or 0.03 GPa isn't counted as a peak. The peak is the highest calculated point, so its strain can be off by half a step, and its stress can be about 2% low. HSE06 is a single point at r²SCAN+rVV10's peak, on 25 k-points. Its stress is the slope of its energy along that path, with r²SCAN+rVV10's change to the finer mesh added, so it only estimates its own peak. It has no dispersion. The runs had no spin, and at the highest stress a start from parallel moments found no lower state. r²SCAN+rVV10's path was tested near its highest stress, and further back if it was unstable there. The test took the phonons by finite displacements (Phonopy), at the 4 wavevectors of a supercell of 32 atoms with 30 k-points, and long waves in every direction from the elastic constants under that stress. It misses instabilities at other wavevectors, and any that has healed by that strain. Wavevectors are in the conventional cell's reciprocal vectors. Gaps are those on the k-mesh. There is no spin–orbit coupling, zero-point motion or temperature.", "known_errors": "On the cases calculated so far, the main method missed its check against published measurements, most of them taken from abstracts or at second hand: the limit in tension should be at least the strength of the best whiskers, nanowires and sheets, and was 2.4 times that at the median of 31 axes. But it was over 10% below in 5, mostly fcc metals along [1 1 0], whose measurements are themselves doubtful. Over all, the order was right in 84% of the pairs whose measurements differ by over 30%. In a sample of cases, a finer k-mesh with less smearing moved most peaks by under 1%, but several metals' by up to 7%. Where a curve pauses, the mesh can also decide whether that pause counts as the first peak, and so change the value severalfold. Single points in a second code, our DFT code, on the same structures gave most peak stresses within 2%, and all over 1 GPa within 6%. Where PBEsol's peak was estimated in the same way as HSE06's, as a test, it missed that functional's own by 1% at the median, but by over 10% in a few cases. ", "doubts": ["Some of these results are doubtful; see the notes after them."], "peak_stress_GPa": {"r2SCAN+rVV10": 12.5, "rev-vdW-DF2": 10.4, "optB88-vdW": 10.2, "HSE06": 15.0}, "agreement": "The methods span 4.8 GPa, or 40% of their mean size.", "strain_at_the_peak_percent": {"r2SCAN+rVV10": 25.0, "rev-vdW-DF2": 23.8, "optB88-vdW": 25.0}, "how_the_path_ends": {"r2SCAN+rVV10, rev-vdW-DF2 and optB88-vdW": "The stress passes through a smooth peak."}, "earlier_instability": "In r²SCAN+rVV10 no tested phonon or long wave is clearly unstable at a strain of 21.2%, where the stress is 96% of its highest.", "peak_stress_over_modulus_under_this_load_r2SCAN+rVV10": 0.109, "unstrained_crystal": {"space_group": "P6_3/mmc (194)", "conventional_cell_to_which_the_indices_refer": {"r2SCAN+rVV10": {"a_ang": 3.581, "c_ang": 15.567, "gamma": 120.0}, "rev-vdW-DF2": {"a_ang": 3.611, "c_ang": 15.587, "gamma": 120.0}, "optB88-vdW": {"a_ang": 3.631, "c_ang": 15.621, "gamma": 120.0}}, "modulus_under_this_load_from_the_elastic_constants_r2SCAN+rVV10_GPa": 114, "the_same_from_a_parabola_through_the_path's_first_three_points_r2SCAN+rVV10_GPa": 115, "structure_r2SCAN+rVV10": {"cell_ang": [[0.0, 0.0, 3.581], [0.0, -3.101, -1.79], [15.567, 0.0, 0.0]], "atoms_ang": ["Ga 2.674 -2.067 0.000", "Ga 10.457 -1.034 1.790", "Ga 12.894 -1.034 1.790", "Ga 5.110 -2.067 0.000", "S 9.385 -2.067 0.000", "S 1.601 -1.034 1.790", "S 6.183 -1.034 1.790", "S 13.966 -2.067 0.000"]}}, "path_r2SCAN+rVV10": {"columns": ["strain_percent", "stress_GPa", "energy_meV_per_atom", "volume_change_percent", "strain_along_x_percent", "strain_along_y_percent", "the_Ga–S_bond_that_stretches_most_ang", "space_between_layers_ang", "gap_eV"], "rows": ["0.0 | 0.0 | 0.0 | 0.0 | 0.0 | 0.0 | 2.329 | 3.202 | 1.87", "1.0 | 1.11 | 0.8 | 0.6 | -0.2 | -0.3 | 2.335 | 3.201 | 1.77", "2.5 | 2.62 | 4.6 | 1.4 | -0.5 | -0.6 | 2.345 | 3.198 | 1.62", "5.0 | 4.81 | 17.0 | 2.2 | -1.4 | -1.3 | 2.362 | 3.161 | 1.36", "7.5 | 6.69 | 35.8 | 3.5 | -1.9 | -2.0 | 2.38 | 3.155 | 1.16", "10.0 | 8.23 | 59.7 | 4.3 | -2.5 | -2.7 | 2.4 | 3.138 | 0.99", "12.5 | 9.38 | 87.2 | 4.5 | -3.7 | -3.5 | 2.418 | 3.083 | 0.75", "15.0 | 10.2 | 117.5 | 4.3 | -5.2 | -4.3 | 2.436 | 3.008 | 0.51", "15.6 | 10.5 | 125.2 | 4.1 | -5.6 | -4.6 | 2.44 | 2.989 | 0.46", "16.2 | 10.7 | 133.2 | 4.2 | -5.9 | -4.8 | 2.445 | 2.979 | 0.41", "16.9 | 10.9 | 141.3 | 4.2 | -6.2 | -5.0 | 2.45 | 2.965 | 0.35", "17.5 | 11.1 | 149.4 | 4.1 | -6.5 | -5.2 | 2.455 | 2.952 | 0.28", "18.1 | 11.3 | 157.7 | 3.8 | -7.2 | -5.3 | 2.46 | 2.909 | 0.21", "18.8 | 11.6 | 166.1 | 4.0 | -7.2 | -5.6 | 2.466 | 2.911 | 0.17", "20.0 | 11.9 | 183.2 | 3.6 | -8.1 | -6.0 | 2.477 | 2.867 | 0.05", "20.6 | 12.0 | 191.8 | 3.4 | -8.6 | -6.2 | 2.48 | 2.844 | 0.0", "21.2 | 12.0 | 200.4 | 3.1 | -9.1 | -6.5 | 2.483 | 2.818 | 0.0", "22.5 | 12.3 | 217.8 | 2.8 | -9.8 | -6.9 | 2.493 | 2.785 | 0.0", "25.0 | 12.5 | 252.4 | 1.7 | -11.6 | -8.0 | 2.508 | 2.703 | 0.0", "27.5 | 12.2 | 285.9 | -0.4 | -14.0 | -9.1 | 2.52 | 2.59 | 0.0"]}, "tests_of_stability_r2SCAN+rVV10": {"columns": ["strain_percent", "lowest_phonon", "stiffness_of_the_softest_long_wave_GPa"], "rows": ["21.2 | 0.68 THz at Γ | 7.4"]}, "path_rev-vdW-DF2_strain_percent_and_stress_GPa": "0.0 -0.01; 1.0 0.96; 2.5 2.32; 5.0 4.18; 7.5 5.79; 10.0 7.1; 10.3 7.21; 10.6 7.32; 10.9 7.48; 11.2 7.63; 12.5 8.09; 15.0 8.94; 17.5 9.65; 20.0 10.1; 22.5 10.3; 23.8 10.4; 25.0 10.3; 26.2 10.1; 27.5 8.98", "path_optB88-vdW_strain_percent_and_stress_GPa": "0.0 0.0; 1.0 0.96; 2.5 2.27; 5.0 4.12; 7.5 5.61; 10.0 6.92; 10.6 7.16; 10.9 7.3; 11.2 7.52; 11.6 7.51; 11.9 7.76; 12.2 7.81; 12.5 7.9; 12.8 8.03; 13.1 8.2; 13.4 8.3; 13.8 8.38; 15.0 8.78; 17.5 9.49; 20.0 9.92; 22.5 10.2; 25.0 10.2; 26.2 10.2; 27.5 9.74", "at_the_highest_stress_r2SCAN+rVV10": {"space_group": "Cmcm (63)", "stresses_xx_yy_zz_yz_xz_xy_GPa_tension_positive": [-0.01, -0.01, 12.5, 0.0, 0.0, 0.0], "bonds_in_the_cell_with_their_lengths_unstrained_and_here_ang": ["8 Ga–S: 2.33 to 2.51", "2 Ga–Ga: 2.44 to 2.46", "4 Ga–S: 2.33 to 2.29"], "structure": {"cell_ang": [[0.0, 0.0, 4.476], [0.0, -2.853, -2.238], [13.76, 0.0, 0.0]], "atoms_ang": ["Ga 2.212 -2.272 0.000", "Ga 9.092 -0.581 2.238", "Ga 11.548 -0.581 2.238", "Ga 4.668 -2.272 0.000", "S 8.232 -1.317 0.000", "S 1.352 -1.537 2.238", "S 5.528 -1.537 2.238", "S 12.408 -1.317 0.000"]}}, "gaps_there_on_HSE06's_mesh_eV": {"HSE06": 0.24, "r2SCAN+rVV10": 0.0}, "notes_on_the_results": {"doubts": ["In rev-vdW-DF2 the structure changes abruptly, or the stress dips, just past 10.3% strain and 7.21 GPa, so its highest stress may be another form's.", "In optB88-vdW the structure changes abruptly, or the stress dips, just past 10.9% strain and 7.3 GPa, so its highest stress may be another form's."]}, "run_times": ["r²SCAN+rVV10 relaxation of the crystal, in VASP (8 atoms): 2,507 s on 16 vCPUs (AMD EPYC).", "r²SCAN+rVV10 relaxations along the path, in VASP, 15 runs (8 atoms): 1,206 to 3,523 s each on 16 vCPUs (AMD EPYC, Intel Xeon).", "r²SCAN+rVV10 single point at the peak, and a trial of moments, in VASP (8 atoms): 1,109 s on 16 vCPUs (Intel Xeon).", "HSE06 single point at the peak, in VASP (8 atoms): 309 s on 32 vCPUs (AMD EPYC).", "r²SCAN+rVV10 single point at the peak, in VASP (8 atoms): 100 s on 16 vCPUs (Intel Xeon).", "r²SCAN+rVV10 phonons and stiffness of the unstrained crystal, in VASP (32 atoms): 8,482 s on 32 vCPUs (Intel Xeon).", "r²SCAN+rVV10 phonons and stiffness of the strained crystal, in VASP (32 atoms): 6,671 s on 32 vCPUs (Intel Xeon).", "rev-vdW-DF2 relaxation of the crystal, in VASP (8 atoms): 272 s on 16 vCPUs (Intel Xeon).", "rev-vdW-DF2 relaxations along the path, in VASP, 7 runs (8 atoms): 491 to 2,469 s each on 16 vCPUs (AMD EPYC, Intel Xeon).", "optB88-vdW relaxation of the crystal, in VASP (8 atoms): 288 s on 16 vCPUs (AMD EPYC).", "optB88-vdW relaxations along the path, in VASP, 9 runs (8 atoms): 1,229 to 2,953 s each on 16 vCPUs (AMD EPYC, Intel Xeon)."]}